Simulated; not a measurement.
{"material": "Pnma IrSi(101) on F-43m GaSb(110)", "family": "metals on semiconductors and insulators", "design": {"substrate": "GaSb", "film": "IrSi", "fit": 1}, "method": "One abrupt interface between two stoichiometric slabs in vacuum, at 0 K, with the film strained to the substrate. Indices are on the axes of each space group's standard setting. Each crystal was relaxed beforehand in r²SCAN+rVV10 in VASP. The learned potential PET-MAD ranked its faces and endings, and with D3 chose the arrangement, and but for magnetic metals and some other magnets set the film's thinning and inner displacements and each slab's far face, which DFT holds as they are. r²SCAN+rVV10 in our DFT code (PAW, 480 eV, dipole correction) relaxed up to 6 Å on each side of the interface, and the same atoms of each slab alone, for up to three pairs of endings. The values are those of the pair with the highest work of separation less the cost of its two cuts, which is the potential's less what the bare slabs gain in DFT. Band edges are those of the unstrained bulk crystals in HSE06, plus any spin–orbit shift from r²SCAN in VASP, lined up by the atoms' potentials in each slab's middle, and followed to the interface along any field there.", "check_against_measurements": {"summary": "The barriers were compared with published measurements on 249 pairs, whatever face was measured and with a pair's two barriers related by its measured gap, and were 0.45 eV off for electrons and 0.53 for holes (root mean square), with the largest misses on wide gaps. Their differences between two substrates under one metal beat predicting none, though for electrons only narrowly without the gaps of over 5 eV, but those between two metals on one substrate didn't: they were 0.44 eV off against 0.38, though 70% of those measured at 0.2 eV or more had the right sign. The works were compared with those of 62 pairs, mostly from liquid drops on ceramics or glass and then raised by 28% (the median by which the solid metals' calculated surface energies exceed their liquids' measured surface tensions), and were 0.76 J/m² too high on average, most of all on nitrides, SiC and diamond, and their differences were worse than predicting none (1.04 against 0.54 J/m²). The dipole is unchecked. Where two metals' barriers were calculated to differ by 0.65 eV or more, the measured difference was typically a third of that, so a ranking of metals is the calculation's, and may not hold in real contacts. The 25 electron barriers that were calculated at 0.6 eV or less, with 1.5 eV or more for holes, were 0.5 eV too low on average. About a fifth of the library was added after this comparison: most of its magnets, ordered alloys and semimetals, every crystal of over 24 atoms, and those with Pr, Nd or a noble gas. Eleven electron barriers with those metals, seven of them Cr's, were then 0.77 eV off, or 0.43 without Cr on BN, which was 2.2 eV too low. Three more were stopped unfinished.", "properties": {"electron barrier": {"bar": "missed, with an error in a change of substrate of 0.63 eV, against a bar of 0.40 and 1.31 for predicting no change", "least_change_taken_as_resolved": "0.65 eV"}, "hole barrier": {"bar": "missed, with an error in a change of substrate of 0.80 eV, against a bar of 0.40 and 1.71 for predicting no change", "least_change_taken_as_resolved": "0.8 eV"}}, "failed": {"a barrier's change between two metals on one substrate": "an error of 0.44 eV, against a bar of 0.40 and 0.38 for predicting no change", "work of separation": "an error in a change of 1.04 J/m², against a bar of 0.45 and 0.54 for predicting no change"}}, "known_limit": "Against measurements of liquid metals on crystals with a gap, this method's works of separation did worse than predicting no change. They are those of ideal, clean faces, and can be many times the measured ones, above all on diamond, SiC and nitrides. Our DFT code often warns that a k-mesh, which is shifted off Γ, lacks the crystal's symmetry. For 107 bulk crystals with that warning, the HSE06 gaps were within 0.1 eV of VASP's. Its effect on the slabs is untested.", "warnings": ["Nothing tests whether the two crystals would react, or whether this interface could be grown. Other faces, endings or oxygen contents can give very different values."], "substrate": {"formula": "GaSb", "space_group": "F-43m", "lattice_lengths_A": [6.11, 6.11, 6.11], "face": "(110)", "cells_in_the_ending": 1, "outer_planes_before_relaxing": "GaSb, GaSb at 2.2 Å", "hse06_gap_eV": 0.61, "r2scan_rvv10_gap_without_spin_orbit_coupling_eV": 0.49, "spin_orbit_coupling_included": true, "bare_ionisation_energy_eV": 4.56, "bare_electron_affinity_eV": 3.95}, "film": {"formula": "IrSi", "space_group": "Pnma", "lattice_lengths_A": [5.529, 3.248, 6.244], "face": "(101)", "cells_in_the_ending": 1, "outer_planes_before_relaxing": "Si, Ir₂Si at 0.7 Å, Ir₂Si at 2.5 Å", "note": "The lattice lengths are the unstrained crystal's, and the bare levels the strained film's.", "bare_work_function_eV": 5.19}, "fit": "4 cells of IrSi(101) on 4 of GaSb(110), with [11-1] along [1-10], in 105.6 Å² and 184 atoms; the film is strained by +1.1% and −3.6% in the plane and +1.5% along its normal", "values": {"electron_barrier_eV": 0.46, "hole_barrier_eV": 0.16, "work_of_separation_J_per_m2": 1.58, "shortest_distance_across_A": 2.45, "interface_dipole_eV": 0.79}, "standard_errors": {}, "definitions": {"electron_barrier_eV": "The substrate's conduction edge less the Fermi level.", "hole_barrier_eV": "The Fermi level less the substrate's valence edge.", "work_of_separation_J_per_m2": "The energy to part the interface into two relaxed slabs, with the film still strained.", "shortest_distance_across_A": "The shortest distance between an atom of the substrate and one of the film.", "interface_dipole_eV": "How far joining raises the film's levels against the substrate's, from where a common vacuum level puts them."}, "search": ["the learned potential PET-MAD, with D3's dispersion, relaxed 32 placings, and has a work of separation of 1.55 J/m² for this one", "GaSb ends, before relaxing and in one cell of its face, in GaSb, GaSb at 2.2 Å", "IrSi ends, before relaxing and in one cell of its face, in Si, Ir₂Si at 0.7 Å, Ir₂Si at 2.5 Å"], "other_endings": [], "bonding": "shortest distance across 2.45 Å (Si–Ga, the film's atom first); contacts within 1.17 times their covalent radii and 0.7 Å of both atoms' shortest: Si–Ga 0.9 per nm² at 2.45 Å, Ir–Ga 3.8 per nm² at 2.48–2.65 Å, Ir–Sb 3.8 per nm² at 2.66–2.87 Å, Si–Sb 3.8 per nm² at 2.70–2.80 Å", "structure": {"cell_A": [[-8.64, 0.0, 0.0], [-4.32, -12.219, 0.0], [0.0, 0.0, 50.4]], "symbols": "Ga Sb Ga Sb Ga Sb Ga Sb Ga Sb Ga Sb Ga Sb Ga Sb Ga Sb Ga Sb Ga Sb Ga Sb Ga Sb Ga Sb Ga Sb Ga Sb Ga Sb Ga Sb Ga Sb Ga Sb Ga Sb Ga Sb Ga Sb Ga Sb Ga Sb Ga Sb Ga Sb Ga Sb Ga Sb Ga Sb Ga Sb Ga Sb Ga Sb Ga Sb Ga Sb Ga Sb Ga Sb Ga Sb Ga Sb Ga Sb Ga Sb Ga Sb Ga Sb Ga Sb Si Si Ir Ir Ir Ir Si Si Si Si Ir Ir Ir Ir Si Si Si Si Ir Ir Ir Ir Si Si Si Si Ir Ir Ir Ir Si Si Si Si Ir Ir Ir Ir Si Si Si Si Ir Ir Ir Ir Si Si Si Si Ir Ir Ir Ir Si Si Si Si Ir Ir Ir Ir Si Si Si Si Ir Ir Ir Ir Si Si Si Si Ir Ir Ir Ir Si Si Si Si Ir Ir Ir Ir Si Si Si Si Ir Ir Ir Ir Si Si", "substrate_atoms": 88, "positions_from_the_learned_potential_A": [[-4.33, -5.65, 8.48], [-6.49, -4.37, 7.7], [-6.48, -3.08, 10.04], [-4.32, -1.54, 10.16], [-8.64, -6.1, 12.31], [-6.48, -4.56, 12.27], [-6.48, -3.05, 14.45], [-8.64, -1.53, 14.45], [-8.64, -6.11, 16.61], [-6.48, -4.58, 16.61], [-6.48, -3.05, 18.77], [-8.64, -1.53, 18.77], [-8.64, -6.11, 20.93], [-6.48, -4.58, 20.93], [-6.48, -3.05, 23.09], [-8.64, -1.53, 23.09], [-8.61, -6.12, 25.25], [-6.44, -4.62, 25.21], [-6.52, -2.99, 27.26], [-8.65, -1.52, 27.42], [-9.4, -6.23, 29.56], [-7.19, -4.51, 29.37], [-8.65, -5.65, 8.48], [-2.17, -4.37, 7.7], [-2.16, -3.08, 10.04], [-8.64, -1.54, 10.16], [-4.32, -6.1, 12.31], [-2.16, -4.56, 12.27], [-2.16, -3.05, 14.45], [-4.32, -1.53, 14.45], [-4.32, -6.11, 16.61], [-2.16, -4.58, 16.61], [-2.16, -3.05, 18.77], [-4.32, -1.53, 18.77], [-4.32, -6.11, 20.93], [-2.16, -4.58, 20.93], [-2.16, -3.05, 23.09], [-4.32, -1.53, 23.09], [-4.28, -6.13, 25.27], [-2.12, -4.61, 25.26], [-2.18, -3.02, 27.36], [-4.32, -1.53, 27.36], [-4.82, -6.3, 29.69], [-2.9, -4.48, 29.47], [-4.33, -11.76, 8.48], [-6.49, -10.48, 7.7], [-6.48, -9.19, 10.04], [-4.32, -7.65, 10.16], [-8.64, -12.2, 12.31], [-6.48, -10.67, 12.27], [-6.48, -9.16, 14.45], [-8.64, -7.64, 14.45], [-4.32, 0.0, 16.61], [-6.48, -10.69, 16.61], [-6.48, -9.16, 18.77], [-8.64, -7.64, 18.77], [-4.32, 0.0, 20.93], [-6.48, -10.69, 20.93], [-6.48, -9.16, 23.09], [-8.64, -7.64, 23.09], [-8.67, -12.19, 25.23], [-6.53, -10.67, 25.28], [-6.44, -9.22, 27.5], [-8.61, -7.62, 27.41], [-3.61, -0.25, 29.52], [-5.89, -10.84, 29.58], [-8.65, -11.76, 8.48], [-10.81, -10.48, 7.7], [-10.8, -9.19, 10.04], [-8.64, -7.65, 10.16], [-4.32, -12.2, 12.31], [-10.8, -10.67, 12.27], [-10.8, -9.16, 14.45], [-4.32, -7.64, 14.45], [0.0, 0.0, 16.61], [-10.8, -10.69, 16.61], [-10.8, -9.16, 18.77], [-4.32, -7.64, 18.77], [0.0, 0.0, 20.93], [-10.8, -10.69, 20.93], [-10.8, -9.16, 23.09], [-4.32, -7.64, 23.09], [-4.38, -12.21, 25.25], [-10.85, -10.7, 25.24], [-10.76, -9.06, 27.29], [-4.37, -7.65, 27.44], [-7.95, -0.19, 29.61], [-10.28, -10.66, 29.34], [-7.22, -4.33, 42.7], [-3.87, -5.59, 42.28], [-5.03, -3.4, 42.08], [-9.29, -3.45, 41.94], [-1.86, -1.2, 40.37], [-7.16, -4.3, 40.31], [-8.29, -2.14, 40.21], [-5.03, -3.4, 39.62], [-3.83, -5.66, 38.64], [-8.14, -3.87, 38.13], [-9.2, -1.75, 37.91], [-5.94, -4.8, 37.86], [-7.18, -2.59, 36.19], [-3.89, -5.59, 36.16], [-4.98, -3.49, 35.93], [-0.67, -1.75, 35.48], [-8.09, -3.95, 34.43], [-4.81, -5.21, 33.85], [-5.93, -3.1, 33.7], [-1.59, -3.12, 33.7], [-3.85, -3.86, 31.97], [-8.12, -3.89, 31.96], [-0.82, -1.87, 31.69], [-5.92, -2.97, 31.28], [-6.14, -1.28, 42.7], [-2.79, -2.53, 42.28], [-3.95, -0.35, 42.08], [-8.21, -0.39, 41.94], [-5.1, -10.36, 40.37], [-6.08, -1.25, 40.31], [-11.53, -11.3, 40.21], [-3.95, -0.34, 39.62], [-2.75, -2.61, 38.64], [-7.06, -0.82, 38.13], [-12.44, -10.92, 37.91], [-4.86, -1.75, 37.86], [-10.5, -11.76, 36.15], [-2.85, -2.55, 36.16], [-3.96, -0.42, 35.94], [-3.98, -10.88, 35.34], [-7.08, -0.96, 34.44], [-3.79, -2.14, 33.85], [-9.26, -12.2, 33.72], [-0.61, -0.24, 33.65], [-2.93, -0.91, 31.96], [-7.23, -1.08, 31.9], [-12.4, -10.97, 32.13], [-5.18, -0.02, 31.42], [-9.38, -10.44, 42.7], [-6.03, -11.7, 42.28], [-7.19, -9.51, 42.08], [-11.45, -9.56, 41.94], [-4.02, -7.31, 40.37], [-9.32, -10.41, 40.31], [-10.45, -8.25, 40.21], [-7.19, -9.51, 39.62], [-5.99, -11.77, 38.64], [-10.3, -9.98, 38.13], [-11.36, -7.86, 37.91], [-8.1, -10.91, 37.86], [-9.33, -8.64, 36.21], [-6.1, -11.78, 36.14], [-7.12, -9.62, 35.96], [-2.8, -7.76, 35.48], [-10.28, -10.03, 34.52], [-7.05, -11.36, 33.82], [-8.11, -9.18, 33.78], [-3.69, -9.09, 33.71], [-5.99, -10.01, 32.08], [-10.27, -9.87, 31.92], [-2.8, -7.82, 31.76], [-8.06, -9.09, 31.42], [-8.3, -7.39, 42.7], [-4.95, -8.64, 42.28], [-6.11, -6.46, 42.08], [-10.37, -6.5, 41.94], [-2.94, -4.25, 40.37], [-8.24, -7.36, 40.31], [-9.37, -5.19, 40.21], [-6.11, -6.45, 39.62], [-4.91, -8.72, 38.64], [-9.22, -6.93, 38.13], [-10.28, -4.81, 37.91], [-7.02, -7.86, 37.86], [-8.24, -5.57, 36.2], [-4.99, -8.67, 36.16], [-6.04, -6.53, 35.96], [-1.73, -4.74, 35.46], [-9.16, -6.99, 34.49], [-5.93, -8.27, 33.91], [-7.0, -6.11, 33.74], [-2.61, -6.12, 33.67], [-4.92, -6.96, 32.04], [-9.19, -7.02, 31.92], [-10.28, -4.81, 31.88], [-7.02, -6.21, 31.39]], "relaxed_positions_A": [[-4.33, -5.65, 8.48], [-6.49, -4.37, 7.7], [-6.48, -3.08, 10.04], [-4.32, -1.54, 10.16], [-8.64, -6.1, 12.31], [-6.48, -4.56, 12.27], [-6.48, -3.05, 14.45], [-8.64, -1.53, 14.45], [-8.64, -6.11, 16.61], [-6.48, -4.58, 16.61], [-6.48, -3.05, 18.77], [-8.64, -1.53, 18.77], [-8.64, -6.11, 20.93], [-6.48, -4.58, 20.93], [-6.48, -3.05, 23.09], [-8.64, -1.53, 23.09], [-8.61, -6.11, 25.25], [-6.44, -4.62, 25.2], [-6.5, -2.97, 27.23], [-8.64, -1.5, 27.41], [-9.41, -6.22, 29.55], [-7.16, -4.54, 29.3], [-8.65, -5.65, 8.48], [-2.17, -4.37, 7.7], [-2.16, -3.08, 10.04], [-8.64, -1.54, 10.16], [-4.32, -6.1, 12.31], [-2.16, -4.56, 12.27], [-2.16, -3.05, 14.45], [-4.32, -1.53, 14.45], [-4.32, -6.11, 16.61], [-2.16, -4.58, 16.61], [-2.16, -3.05, 18.77], [-4.32, -1.53, 18.77], [-4.32, -6.11, 20.93], [-2.16, -4.58, 20.93], [-2.16, -3.05, 23.09], [-4.32, -1.53, 23.09], [-4.29, -6.13, 25.27], [-2.13, -4.6, 25.26], [-2.18, -3.02, 27.37], [-4.31, -1.52, 27.37], [-4.87, -6.25, 29.67], [-2.89, -4.5, 29.47], [-4.33, -11.76, 8.48], [-6.49, -10.48, 7.7], [-6.48, -9.19, 10.04], [-4.32, -7.65, 10.16], [-8.64, -12.2, 12.31], [-6.48, -10.67, 12.27], [-6.48, -9.16, 14.45], [-8.64, -7.64, 14.45], [-4.32, 0.0, 16.61], [-6.48, -10.69, 16.61], [-6.48, -9.16, 18.77], [-8.64, -7.64, 18.77], [-4.32, 0.0, 20.93], [-6.48, -10.69, 20.93], [-6.48, -9.16, 23.09], [-8.64, -7.64, 23.09], [-8.69, -12.19, 25.23], [-6.55, -10.67, 25.27], [-6.51, -9.23, 27.51], [-8.67, -7.62, 27.4], [-3.67, -0.2, 29.53], [-5.92, -10.83, 29.57], [-8.65, -11.76, 8.48], [-10.81, -10.48, 7.7], [-10.8, -9.19, 10.04], [-8.64, -7.65, 10.16], [-4.32, -12.2, 12.31], [-10.8, -10.67, 12.27], [-10.8, -9.16, 14.45], [-4.32, -7.64, 14.45], [0.0, 0.0, 16.61], [-10.8, -10.69, 16.61], [-10.8, -9.16, 18.77], [-4.32, -7.64, 18.77], [0.0, 0.0, 20.93], [-10.8, -10.69, 20.93], [-10.8, -9.16, 23.09], [-4.32, -7.64, 23.09], [-4.4, -12.2, 25.24], [-10.87, -10.69, 25.23], [-10.84, -9.05, 27.29], [-4.44, -7.64, 27.43], [-7.94, -0.21, 29.62], [-10.3, -10.66, 29.31], [-7.24, -4.33, 42.72], [-3.88, -5.59, 42.31], [-5.04, -3.4, 42.1], [-9.31, -3.45, 41.96], [-1.87, -1.2, 40.39], [-7.17, -4.3, 40.34], [-8.3, -2.14, 40.24], [-5.04, -3.4, 39.64], [-3.84, -5.66, 38.66], [-8.15, -3.87, 38.15], [-9.22, -1.75, 37.93], [-5.95, -4.8, 37.89], [-7.17, -2.59, 36.21], [-3.88, -5.61, 36.18], [-4.97, -3.5, 35.95], [-0.64, -1.75, 35.51], [-8.06, -3.97, 34.45], [-4.79, -5.22, 33.88], [-5.9, -3.09, 33.72], [-1.55, -3.1, 33.71], [-3.84, -3.87, 31.99], [-8.1, -3.96, 31.95], [-0.82, -1.88, 31.68], [-5.9, -2.99, 31.27], [-6.16, -1.28, 42.72], [-2.8, -2.53, 42.31], [-3.96, -0.35, 42.1], [-8.23, -0.39, 41.96], [-5.11, -10.36, 40.39], [-6.09, -1.25, 40.34], [-11.54, -11.3, 40.24], [-3.96, -0.34, 39.64], [-2.76, -2.61, 38.66], [-7.07, -0.82, 38.15], [-12.46, -10.92, 37.93], [-4.87, -1.75, 37.89], [-10.49, -11.76, 36.17], [-2.82, -2.56, 36.17], [-3.95, -0.44, 35.98], [-3.96, -10.89, 35.36], [-7.06, -0.96, 34.45], [-3.75, -2.16, 33.86], [-9.23, -12.24, 33.76], [-0.57, -0.27, 33.65], [-2.91, -0.88, 31.98], [-7.23, -1.13, 31.88], [-12.34, -10.99, 32.14], [-5.19, 0.0, 31.45], [-9.4, -10.44, 42.72], [-6.04, -11.7, 42.31], [-7.2, -9.51, 42.1], [-11.47, -9.56, 41.96], [-4.03, -7.31, 40.39], [-9.33, -10.41, 40.34], [-10.46, -8.25, 40.24], [-7.2, -9.51, 39.64], [-6.0, -11.77, 38.66], [-10.31, -9.98, 38.15], [-11.38, -7.86, 37.93], [-8.11, -10.91, 37.89], [-9.32, -8.69, 36.23], [-6.09, -11.8, 36.16], [-7.11, -9.64, 35.97], [-2.78, -7.79, 35.5], [-10.25, -10.05, 34.49], [-7.01, -11.38, 33.84], [-8.07, -9.22, 33.78], [-3.66, -9.09, 33.7], [-5.95, -10.06, 32.11], [-10.21, -9.85, 31.9], [-2.77, -7.82, 31.75], [-7.99, -9.09, 31.4], [-8.32, -7.39, 42.72], [-4.96, -8.64, 42.31], [-6.12, -6.46, 42.1], [-10.39, -6.5, 41.96], [-2.95, -4.25, 40.39], [-8.25, -7.36, 40.34], [-9.38, -5.19, 40.24], [-6.12, -6.45, 39.64], [-4.92, -8.72, 38.66], [-9.23, -6.93, 38.15], [-10.3, -4.81, 37.93], [-7.03, -7.86, 37.89], [-8.23, -5.59, 36.22], [-4.97, -8.68, 36.18], [-6.03, -6.55, 35.97], [-1.71, -4.76, 35.46], [-9.13, -7.02, 34.52], [-5.9, -8.28, 33.91], [-6.98, -6.13, 33.77], [-2.59, -6.18, 33.71], [-4.87, -6.91, 32.06], [-9.15, -6.99, 31.92], [-10.28, -4.82, 31.92], [-6.98, -6.23, 31.4]], "largest_force_eV_per_A": 0.054}, "run_times": ["structure search with the learned potential PET-MAD and D3 (184 atoms): 306 s on 16 vCPUs (AMD EPYC).", "r²SCAN+rVV10 potentials and edges of a bulk crystal in our DFT code (2 atoms): 4 s on 16 vCPUs (AMD EPYC).", "HSE06 band edges of a bulk crystal in our DFT code (2 atoms): 8 s on 16 vCPUs (AMD EPYC).", "r²SCAN+rVV10 relaxation of a slab in our DFT code, 3 runs (88 to 184 atoms): 91 to 677 s each on 16 vCPUs (AMD EPYC, Intel Xeon).", "r²SCAN+rVV10 single point of a slab in our DFT code (184 atoms): 337 s on 60 vCPUs (AMD EPYC).", "r²SCAN+rVV10 single point of a slab in our DFT code, 2 runs (88 to 96 atoms): 96 to 509 s each on 16 vCPUs (AMD EPYC, Intel Xeon)."]}